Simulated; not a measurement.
{"material": "R3c BaB₂O₄(11-20) on P6₃/mmc LaSeF(0001)", "family": "junctions of semiconductors and insulators", "design": {"substrate": "LaSeF", "film": "BaB2O4", "fit": 1}, "method": "One abrupt interface between two stoichiometric slabs in vacuum, at 0 K, with the film strained to the substrate. Indices are on the axes of each space group's standard setting. Each crystal was relaxed beforehand in r²SCAN+rVV10 in VASP. The learned potential PET-MAD ranked its faces and endings, and with D3 chose the arrangement, and but for magnetic metals and some other magnets set the film's thinning and inner displacements and each slab's far face, which DFT holds as they are. r²SCAN+rVV10 in our DFT code (PAW, 480 eV, dipole correction) relaxed up to 6 Å on each side of the interface, and the same atoms of each slab alone, for up to three pairs of endings. The values are those of the pair with the highest work of separation less the cost of its two cuts, which is the potential's less what the bare slabs gain in DFT. Band edges are those of the unstrained bulk crystals in HSE06, plus any spin–orbit shift from r²SCAN in VASP, lined up by the atoms' potentials in each slab's middle, and followed to the interface along any field there.", "check_against_measurements": {"summary": "The valence offsets were compared with published measurements on 103 pairs, whatever face was measured, and the conduction offsets on 40, many of them derived from measured gaps. They were 0.91 and 0.93 eV off (root mean square). Half of the valence offsets were within 0.38 eV, but 19 missed by over 1 eV, and the worst by 3.9 eV. Sorted afterwards, those with a face that is said to be made neutral by a partly filled plane, or with a warning of a field, did no better than predicting no change, and those with a gap of over 6 eV were about 1.2 eV off. The work and the dipole are unchecked. About a fifth of the library was added after this comparison: most of its magnets, ordered alloys and semimetals, every crystal of over 24 atoms, and those with Pr, Nd or a noble gas.", "properties": {"valence offset": {"bar": "missed, with a mean error in a change of 0.92 eV, against a bar of 0.35 and 1.76 for predicting no change", "least_change_taken_as_resolved": "0.95 eV"}, "conduction offset": {"bar": "missed, with a mean error in a change of 0.70 eV, against a bar of 0.35 and 1.42 for predicting no change", "least_change_taken_as_resolved": "0.95 eV"}}}, "warnings": ["Only those faces of BaB₂O₄ that have small cells were tried, so it may have one of lower energy.", "Nothing tests how far the two crystals would react in time, or whether this interface could be grown. Other faces, endings or oxygen contents can give very different values."], "caution": "Some of these results are doubtful; see the notes after them.", "substrate": {"formula": "LaSeF", "space_group": "P6_3/mmc", "lattice_lengths_A": [4.205, 4.205, 8.193], "face": "(0001)", "cells_in_the_ending": 2, "outer_planes_before_relaxing": "LaF, Se₂ at 2.0 Å", "on_the_relaxed_bare_face": "each element's outermost atom lies at a depth of 0.0 Å for F, 1.1 Å for La and 2.7 Å for Se", "hse06_gap_eV": 2.45, "r2scan_rvv10_gap_without_spin_orbit_coupling_eV": 2.08, "spin_orbit_coupling_included": true, "bare_ionisation_energy_eV": 4.54, "bare_electron_affinity_eV": 2.1}, "film": {"formula": "BaB2O4", "space_group": "R3c", "lattice_lengths_A": [12.534, 12.534, 12.445], "face": "(11-20)", "cells_in_the_ending": 1, "outer_planes_before_relaxing": "O₂, Ba₂O at 0.5 Å, BaO at 0.9 Å, B₂O₂ at 1.3 Å", "on_the_relaxed_bare_face": "each element's outermost atom lies at a depth of 0.0 Å for O, 0.5 Å for Ba and 1.2 Å for B", "note": "The lattice lengths are the unstrained crystal's, and the bare levels the strained film's.", "hse06_gap_eV": 6.72, "r2scan_rvv10_gap_without_spin_orbit_coupling_eV": 5.47, "spin_orbit_coupling_included": true, "bare_ionisation_energy_eV": 6.68, "bare_electron_affinity_eV": -0.04}, "fit": "1 cell of BaB₂O₄(11-20) on 6 of LaSeF(0001), with [1-10-1] along [11-20], in 91.9 Å² and 216 atoms; the film is strained by +1.4% and +0.7% in the plane and −0.4% along its normal", "values": {"valence_offset_eV": -2.69, "conduction_offset_eV": 1.58, "work_of_separation_J_per_m2": 1.31, "shortest_distance_across_A": 2.49, "interface_dipole_eV": -0.56, "alignment": "straddling (type I), with the lower conduction edge in LaSeF and the higher valence edge in LaSeF"}, "standard_errors": {}, "definitions": {"valence_offset_eV": "The film's valence edge less the substrate's.", "conduction_offset_eV": "The film's conduction edge less the substrate's.", "work_of_separation_J_per_m2": "The energy to part the interface into two relaxed slabs, with the film still strained.", "shortest_distance_across_A": "The shortest distance between an atom of the substrate and one of the film.", "interface_dipole_eV": "How far joining raises the film's levels against the substrate's, from where a common vacuum level puts them."}, "search": ["the learned potential PET-MAD, with D3's dispersion, relaxed 32 placings of 2 pairs of endings, and has a work of separation of 1.37 J/m² for this one", "LaSeF(0001) is made neutral by a partly filled outer plane, and ends, before relaxing and in 2 cells of its face, in LaF, Se₂ at 2.0 Å", "BaB₂O₄ ends, before relaxing and in one cell of its face, in O₂, Ba₂O at 0.5 Å, BaO at 0.9 Å, B₂O₂ at 1.3 Å"], "other_endings": ["in the same DFT with LaSeF ending in Se, La₂F₂ at 2.0 Å, which ranks 0.35 J/m² behind: valence offset −2.48 eV, conduction offset +1.80 eV, dipole −2.87 eV and work of separation 1.04 J/m², with a bare ionisation energy of 7.07 eV for LaSeF and O–La nearest across (its joined cell's furthest atom, of F, moved 2.91 Å; less sure, for a rearranged joined cell, a rearranged bare slab and the start of a reaction or of mixing)"], "bonding": "shortest distance across 2.49 Å (O–La, the film's atom first); contacts within 1.17 times their covalent radii and 0.7 Å of both atoms' shortest: O–La 8.7 per nm² at 2.49–2.86 Å, Ba–F 3.3 per nm² at 2.49–2.70 Å, B–La 3.3 per nm² at 3.01–3.06 Å", "structure": {"cell_A": [[-8.411, 0.0, 0.0], [-2.103, -10.926, 0.0], [0.0, 0.0, 53.76]], "symbols": "La F Se Se La F La F Se Se La F La F Se Se La F La F Se Se La F La F Se Se La F La F Se Se La F La F Se Se La F La F Se Se La F La F Se Se La F La F Se Se La F La F Se Se La F La F Se Se La F La F Se Se La F La F Se Se La F La F Se Se La F O O Ba Ba O O Ba B B O O B O O B O B O O B O O B O O B O B O O B O O B B Ba O O Ba Ba O O O O Ba Ba O O Ba B B O O B O O B O B O O B O O B O O B O B O O B O O B B Ba O O Ba Ba O O O O Ba Ba O O Ba B B O O B O O B O B O O B O O B O O B O B O O B O O B B Ba O O Ba Ba O O", "substrate_atoms": 90, "positions_from_the_learned_potential_A": [[-8.62, -9.84, 8.2], [-9.94, -8.17, 7.09], [-4.21, -7.28, 9.88], [-8.45, -7.31, 9.8], [-8.4, -4.85, 11.87], [-6.32, -6.08, 11.87], [-2.11, -8.5, 11.89], [-8.38, -9.7, 11.91], [-4.21, -7.28, 13.94], [-8.41, -7.28, 13.94], [-6.31, -6.07, 15.99], [-8.41, -4.86, 15.99], [-8.41, -9.71, 15.99], [-2.1, -8.5, 15.99], [-4.21, -7.28, 18.04], [-8.41, -7.28, 18.04], [-8.41, -4.86, 20.09], [-6.31, -6.07, 20.09], [-2.1, -8.5, 20.09], [-8.41, -9.71, 20.09], [-4.21, -7.28, 22.13], [-8.41, -7.28, 22.13], [-6.33, -6.08, 24.19], [-8.42, -4.85, 24.16], [-8.38, -9.69, 24.22], [-2.1, -8.51, 24.2], [-4.26, -7.31, 26.12], [-8.3, -7.32, 26.19], [-2.05, -8.39, 27.88], [-8.51, -9.81, 28.47], [-4.42, -2.56, 8.2], [-5.74, -0.89, 7.09], [-2.1, -10.93, 9.88], [-4.24, -0.02, 9.8], [-6.29, -8.49, 11.87], [-4.22, -9.73, 11.87], [-6.31, -1.22, 11.89], [-4.18, -2.41, 11.91], [0.0, 0.0, 13.94], [-4.21, -0.0, 13.94], [-4.21, -9.71, 15.99], [-6.31, -8.5, 15.99], [-4.21, -2.43, 15.99], [-6.31, -1.21, 15.99], [0.0, 0.0, 18.04], [-4.21, -0.0, 18.04], [-6.31, -8.5, 20.09], [-4.21, -9.71, 20.09], [-6.31, -1.21, 20.09], [-4.21, -2.43, 20.09], [0.0, 0.0, 22.13], [-4.21, -0.0, 22.13], [-4.22, -9.72, 24.17], [-6.29, -8.52, 24.11], [-4.18, -2.42, 24.24], [-6.32, -1.21, 24.27], [-0.12, -0.02, 26.25], [-6.23, -10.89, 26.3], [-6.3, -1.19, 27.82], [-4.46, -2.55, 28.53], [-2.31, -6.2, 8.2], [-3.64, -4.53, 7.09], [-6.31, -3.64, 9.88], [-2.14, -3.66, 9.8], [-2.09, -1.21, 11.87], [-8.43, -2.44, 11.87], [-4.21, -4.86, 11.89], [-2.07, -6.06, 11.91], [-6.31, -3.64, 13.94], [-2.1, -3.64, 13.94], [-8.41, -2.43, 15.99], [-2.1, -1.21, 15.99], [-2.1, -6.07, 15.99], [-4.21, -4.86, 15.99], [-6.31, -3.64, 18.04], [-2.1, -3.64, 18.04], [-2.1, -1.21, 20.09], [-8.41, -2.43, 20.09], [-4.21, -4.86, 20.09], [-2.1, -6.07, 20.09], [-6.31, -3.64, 22.13], [-2.1, -3.64, 22.13], [-8.44, -2.44, 24.22], [-2.1, -1.2, 24.12], [-2.07, -6.05, 24.22], [-4.2, -4.85, 24.2], [-6.36, -3.71, 26.23], [-2.08, -3.53, 26.24], [-4.1, -4.92, 27.91], [-1.86, -5.94, 28.21], [-6.97, -1.4, 46.67], [-2.82, -10.05, 46.3], [-0.65, -2.77, 46.21], [-7.82, -6.77, 45.92], [-6.87, -4.43, 45.98], [-5.38, -7.67, 45.61], [-5.29, -10.35, 45.65], [-6.78, -1.02, 45.45], [-2.42, -9.56, 45.17], [-3.34, -6.36, 45.42], [-4.75, -3.4, 45.37], [-5.99, -3.97, 45.1], [-9.69, -8.75, 44.93], [-1.34, -5.07, 45.12], [-4.49, -6.98, 44.92], [-5.68, -0.29, 44.94], [-2.45, -5.63, 44.64], [-2.88, -2.02, 44.73], [-7.73, -1.41, 44.43], [-3.98, -2.72, 44.44], [-3.22, -9.81, 44.0], [-6.33, -4.05, 43.72], [-9.37, -8.2, 43.67], [-4.67, -6.84, 43.52], [-8.3, -7.43, 43.5], [-5.48, -0.01, 43.58], [-2.71, -5.52, 43.25], [-7.61, -1.14, 43.08], [-6.45, -10.37, 43.19], [-4.43, -2.77, 43.08], [-3.01, -9.26, 42.74], [-1.84, -8.48, 42.62], [-6.51, -0.35, 42.69], [-5.59, -3.45, 42.68], [-3.77, -6.21, 42.64], [-8.64, -4.5, 42.28], [-8.44, -1.63, 42.17], [-3.8, -9.45, 41.71], [-2.59, -1.09, 41.82], [-6.29, -8.1, 41.76], [-6.04, -3.53, 41.43], [-3.95, -6.31, 41.33], [-8.16, -6.31, 40.49], [-1.83, -3.53, 40.39], [-2.11, -7.94, 40.05], [-6.77, -0.96, 40.0], [-7.78, -9.44, 39.9], [-4.23, -1.66, 39.59], [-4.38, -4.45, 39.53], [-7.97, -6.1, 39.2], [-1.4, -3.35, 39.16], [-2.34, -0.31, 39.14], [-5.86, -8.33, 39.09], [-7.05, -9.07, 38.87], [-8.65, -2.62, 38.83], [-2.37, -10.14, 38.7], [-3.44, -1.07, 38.71], [-6.89, -5.37, 38.68], [-3.48, -10.71, 38.28], [-4.0, -7.06, 38.28], [-8.86, -6.65, 38.26], [-5.07, -7.8, 38.06], [-2.12, -3.86, 38.05], [-7.38, -9.32, 37.53], [-8.22, -2.34, 37.52], [-3.6, -1.18, 37.32], [-7.16, -1.59, 37.3], [-6.63, -5.24, 37.3], [-3.74, -10.83, 36.9], [-8.7, -6.53, 36.87], [-5.52, -4.68, 36.87], [-5.49, -8.09, 36.74], [-1.8, -3.6, 36.7], [-0.61, -2.86, 36.49], [-7.6, -5.77, 36.44], [-6.66, -8.81, 36.42], [-2.71, -0.63, 36.38], [-9.64, -9.91, 36.04], [-9.48, -7.12, 35.99], [-2.53, -3.98, 35.67], [-3.62, -6.42, 35.58], [-5.27, -2.47, 35.53], [-7.09, -9.0, 35.19], [-2.9, -0.85, 35.09], [-7.11, -0.85, 34.25], [-2.88, -9.0, 34.15], [-1.09, -2.63, 33.77], [-7.83, -6.49, 33.83], [-6.87, -3.88, 33.81], [-5.32, -7.07, 33.6], [-5.42, -9.82, 33.36], [-6.81, -0.8, 32.97], [-2.33, -9.02, 32.96], [-3.41, -5.83, 32.96], [-4.92, -3.12, 32.64], [-6.13, -3.84, 32.73], [-9.57, -8.31, 32.62], [-1.22, -4.98, 32.45], [-4.47, -6.71, 32.67], [-5.69, -0.12, 32.45], [-2.32, -5.61, 32.12], [-2.88, -2.54, 31.48], [-7.64, -1.46, 32.01], [-4.0, -3.22, 31.57], [-2.95, -9.77, 31.92], [-6.5, -4.57, 31.57], [-9.12, -8.12, 31.3], [-4.53, -7.23, 31.38], [-8.05, -7.43, 30.98], [-5.25, -0.21, 31.12], [-2.47, -6.15, 30.83], [-7.32, -1.56, 30.67], [-6.28, -10.52, 30.67], [-4.38, -4.18, 30.58], [-2.65, -9.53, 30.59], [-9.95, -8.71, 30.34], [-6.07, -1.01, 30.3], [-5.65, -4.73, 30.49], [-3.6, -6.84, 30.42], [-8.62, -4.88, 29.77], [-8.05, -2.12, 29.7], [-3.32, -9.94, 29.53], [-2.26, -1.28, 29.03], [-6.29, -8.37, 29.04], [-6.05, -5.35, 29.38], [-3.85, -7.16, 29.16]], "relaxed_positions_A": [[-8.62, -9.84, 8.2], [-9.94, -8.17, 7.09], [-4.21, -7.28, 9.88], [-8.45, -7.31, 9.8], [-8.4, -4.85, 11.87], [-6.32, -6.08, 11.87], [-2.11, -8.5, 11.89], [-8.38, -9.7, 11.91], [-4.21, -7.28, 13.94], [-8.41, -7.28, 13.94], [-6.31, -6.07, 15.99], [-8.41, -4.86, 15.99], [-8.41, -9.71, 15.99], [-2.1, -8.5, 15.99], [-4.21, -7.28, 18.04], [-8.41, -7.28, 18.04], [-8.41, -4.86, 20.09], [-6.31, -6.07, 20.09], [-2.1, -8.5, 20.09], [-8.41, -9.71, 20.09], [-4.21, -7.28, 22.13], [-8.41, -7.28, 22.13], [-6.33, -6.08, 24.16], [-8.42, -4.85, 24.17], [-8.39, -9.69, 24.21], [-2.09, -8.5, 24.24], [-4.28, -7.32, 26.14], [-8.3, -7.31, 26.24], [-2.07, -8.41, 27.88], [-8.55, -9.85, 28.48], [-4.42, -2.56, 8.2], [-5.74, -0.89, 7.09], [-2.1, -10.93, 9.88], [-4.24, -0.02, 9.8], [-6.29, -8.49, 11.87], [-4.22, -9.73, 11.87], [-6.31, -1.22, 11.89], [-4.18, -2.41, 11.91], [0.0, 0.0, 13.94], [-4.21, 0.0, 13.94], [-4.21, -9.71, 15.99], [-6.31, -8.5, 15.99], [-4.21, -2.43, 15.99], [-6.31, -1.21, 15.99], [0.0, 0.0, 18.04], [-4.21, 0.0, 18.04], [-6.31, -8.5, 20.09], [-4.21, -9.71, 20.09], [-6.31, -1.21, 20.09], [-4.21, -2.43, 20.09], [0.0, 0.0, 22.13], [-4.21, 0.0, 22.13], [-4.22, -9.72, 24.14], [-6.3, -8.52, 24.13], [-4.18, -2.43, 24.22], [-6.31, -1.2, 24.32], [-0.14, -0.04, 26.26], [-6.21, -10.87, 26.34], [-6.3, -1.2, 27.81], [-4.48, -2.57, 28.56], [-2.31, -6.2, 8.2], [-3.64, -4.53, 7.09], [-6.31, -3.64, 9.88], [-2.14, -3.66, 9.8], [-2.09, -1.21, 11.87], [-8.43, -2.44, 11.87], [-4.21, -4.86, 11.89], [-2.07, -6.06, 11.91], [-6.31, -3.64, 13.94], [-2.1, -3.64, 13.94], [-8.41, -2.43, 15.99], [-2.1, -1.21, 15.99], [-2.1, -6.07, 15.99], [-4.21, -4.86, 15.99], [-6.31, -3.64, 18.04], [-2.1, -3.64, 18.04], [-2.1, -1.21, 20.09], [-8.41, -2.43, 20.09], [-4.21, -4.86, 20.09], [-2.1, -6.07, 20.09], [-6.31, -3.64, 22.13], [-2.1, -3.64, 22.13], [-8.44, -2.44, 24.18], [-2.11, -1.21, 24.14], [-2.08, -6.06, 24.2], [-4.19, -4.85, 24.22], [-6.36, -3.73, 26.23], [-2.09, -3.53, 26.28], [-4.12, -4.93, 27.91], [-1.9, -5.96, 28.25], [-6.99, -1.38, 46.67], [-2.84, -10.03, 46.3], [-0.67, -2.75, 46.21], [-7.84, -6.75, 45.92], [-6.88, -4.41, 45.98], [-5.4, -7.65, 45.61], [-5.31, -10.32, 45.65], [-6.79, -1.0, 45.45], [-2.43, -9.54, 45.17], [-3.35, -6.34, 45.42], [-4.76, -3.38, 45.37], [-6.01, -3.95, 45.1], [-9.7, -8.73, 44.93], [-1.35, -5.05, 45.12], [-4.5, -6.96, 44.92], [-5.7, -0.27, 44.94], [-2.47, -5.6, 44.64], [-2.89, -2.0, 44.74], [-7.74, -1.39, 44.43], [-3.99, -2.69, 44.44], [-3.24, -9.79, 44.0], [-6.35, -4.03, 43.72], [-9.39, -8.18, 43.67], [-4.68, -6.82, 43.52], [-8.32, -7.41, 43.5], [-5.5, 0.01, 43.58], [-2.73, -5.5, 43.25], [-7.63, -1.12, 43.08], [-6.47, -10.35, 43.19], [-4.44, -2.75, 43.08], [-3.02, -9.24, 42.74], [-1.85, -8.46, 42.62], [-6.52, -0.33, 42.69], [-5.61, -3.43, 42.68], [-3.79, -6.19, 42.64], [-8.65, -4.48, 42.28], [-8.46, -1.61, 42.17], [-3.81, -9.43, 41.71], [-2.6, -1.07, 41.82], [-6.31, -8.08, 41.77], [-6.05, -3.51, 41.43], [-3.97, -6.29, 41.33], [-8.17, -6.29, 40.49], [-1.84, -3.51, 40.39], [-2.13, -7.92, 40.05], [-6.78, -0.94, 40.0], [-7.8, -9.42, 39.9], [-4.24, -1.64, 39.59], [-4.4, -4.42, 39.53], [-7.98, -6.08, 39.2], [-1.41, -3.33, 39.16], [-2.36, -0.29, 39.14], [-5.88, -8.31, 39.09], [-7.07, -9.04, 38.87], [-8.66, -2.6, 38.84], [-2.38, -10.12, 38.7], [-3.46, -1.05, 38.71], [-6.91, -5.35, 38.68], [-3.49, -10.69, 38.28], [-4.02, -7.03, 38.28], [-8.87, -6.63, 38.26], [-5.08, -7.78, 38.06], [-2.13, -3.84, 38.05], [-7.39, -9.3, 37.53], [-8.24, -2.31, 37.52], [-3.62, -1.16, 37.32], [-7.17, -1.57, 37.3], [-6.65, -5.22, 37.3], [-3.75, -10.81, 36.9], [-8.71, -6.51, 36.87], [-5.53, -4.66, 36.88], [-5.51, -8.07, 36.74], [-1.81, -3.58, 36.7], [-0.63, -2.84, 36.49], [-7.61, -5.75, 36.44], [-6.67, -8.79, 36.42], [-2.72, -0.61, 36.38], [-9.66, -9.89, 36.04], [-9.5, -7.1, 35.99], [-2.54, -3.96, 35.68], [-3.63, -6.4, 35.58], [-5.28, -2.45, 35.53], [-7.1, -8.98, 35.19], [-2.92, -0.82, 35.09], [-7.12, -0.83, 34.25], [-2.89, -8.98, 34.15], [-1.11, -2.61, 33.73], [-7.84, -6.47, 33.79], [-6.91, -3.87, 33.86], [-5.34, -7.05, 33.63], [-5.44, -9.8, 33.3], [-6.83, -0.78, 32.96], [-2.32, -9.03, 32.96], [-3.44, -5.81, 32.98], [-4.96, -3.09, 32.7], [-6.16, -3.83, 32.78], [-9.57, -8.31, 32.64], [-1.24, -4.97, 32.46], [-4.48, -6.71, 32.7], [-5.72, -0.09, 32.44], [-2.34, -5.61, 32.12], [-2.92, -2.48, 31.56], [-7.64, -1.48, 32.02], [-4.02, -3.18, 31.63], [-2.92, -9.81, 31.94], [-6.52, -4.56, 31.63], [-9.11, -8.13, 31.31], [-4.53, -7.27, 31.43], [-8.04, -7.43, 30.99], [-5.28, -0.19, 31.11], [-2.49, -6.17, 30.85], [-7.31, -1.59, 30.67], [-6.31, -10.49, 30.66], [-4.38, -4.15, 30.65], [-2.63, -9.57, 30.6], [-9.94, -8.73, 30.35], [-6.07, -1.03, 30.3], [-5.65, -4.71, 30.55], [-3.62, -6.88, 30.44], [-8.61, -4.91, 29.74], [-8.05, -2.17, 29.72], [-3.31, -9.99, 29.55], [-2.27, -1.3, 28.97], [-6.32, -8.39, 28.93], [-6.04, -5.34, 29.44], [-3.88, -7.19, 29.19]], "largest_force_eV_per_A": 0.13}, "notes_on_the_results": {"warnings": ["LaSeF's bare levels, and so the dipole, are those of its partly filled plane, and may be far from a real surface's. So may the line-up, where the crystals hardly bond.", "The joined cell has rearranged, moving an atom of O in BaB₂O₄ by 1.9 Å, and another search could end elsewhere."]}, "run_times": ["structure search with the learned potential PET-MAD and D3 (216 atoms): 658 s on 16 vCPUs (Intel Xeon).", "r²SCAN+rVV10 potentials and edges of a bulk crystal in our DFT code, 2 runs (6 to 42 atoms): 6 to 18 s each on 16 vCPUs (AMD EPYC).", "HSE06 band edges of a bulk crystal in our DFT code (6 atoms): 10 s on 16 vCPUs (AMD EPYC).", "HSE06 band edges of a bulk crystal in our DFT code (42 atoms): 25 s on 60 vCPUs (AMD EPYC).", "r²SCAN+rVV10 relaxation of a slab in our DFT code, 6 runs (90 to 216 atoms): 99 to 1,962 s each on 16 vCPUs (AMD EPYC, Intel Xeon).", "r²SCAN+rVV10 single point of a slab in our DFT code, 5 runs (90 to 216 atoms): 37 to 414 s each on 16 vCPUs (AMD EPYC, Intel Xeon)."]}